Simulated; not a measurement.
{"property": "how strain changes a point defect's energies", "host": "α-Al2O3", "formula": "Al2O3", "defect": "C on a site of O paired with Ca on a site of Al", "symbol": "C_O–Ca_Al", "method": "Plane-wave PAW DFT, in a supercell of 190 sites with one k-point away from Γ, Gaussian smearing of 0.01 eV and no symmetry, at 0 K and without vibrations, dispersion or spin–orbit coupling. Each charge starts from its own lowest site, structure and spin, which a search of many sites, rebonded shapes and random moves had found in r²SCAN and HSE06, without strain and with an older build. HSE06 relaxed the atoms to 0.005 eV/Å without strain, and to 0.01 at each strain of the series. DD-r²SCAN and r²SCAN each moved the atoms again, without strain. Each method has its own lattice and elastic constants, and its cutoff's middle is 510 eV in HSE06, 570 eV in DD-r²SCAN and 570 eV in r²SCAN. DD-r²SCAN is a dielectric-dependent global hybrid on r²SCAN, whose 32.2% of exact exchange is the inverse of r²SCAN's optical permittivity. G₀W₀ gives only the slope of the host's gap, on r²SCAN's orbitals and lattice and among 4×4×4 k-points. Each relaxed cell was searched for lower electronic states, with an open shell's net spin held. A strained one starts from the unstrained structure and magnetic order, so another form may come lower under strain. Dipoles come from the stress less the perfect supercell's, averaged over the defect's own symmetry. Charged formation energies have Kumagai and Oba's correction, with r²SCAN's static permittivity and its slope in the strain. Their dipoles take the band edge's own slope, in place of the program's estimated offset.", "known_error": "Against measurements, and as a share of their mean size, HSE06 missed the volumes of 12 dopants in Si, Ge, GaAs and diamond by 20% on average, the pressure shifts of 16 levels in Si, Ge, GaAs and InP by 19%, and the traceless dipoles of 6 defects in Si and diamond by 26%, with every clear sign right. Most of those levels' shifts are largely the band's own. No other host was checked, and so no oxide or nitride.", "definitions": "Strain and stress are positive in tension. The conventional cell's a lies along x and its b in the plane of x and y, and tensors are listed as xx, yy, zz, yz, xz and xy. The elastic dipole is minus the formation energy's slope in the strain, with the atoms' chemical potentials fixed. The relaxation volume is that energy's slope in the pressure, where 1 Å³ is 6.24 meV/GPa. It's the crystal's change of volume at a fixed number of sites. An atom's listed neighbours are only its nearest, and may leave out bonds that are over about a tenth longer. A charged defect's values depend on where its electrons go, and have the Fermi level tied to the valence band's top unless they name the conduction band. Where a strain splits either edge, dipoles and slopes take its mean, while the series takes the highest valence state and the lowest conduction one. Under biaxial strain the crystal is a film on the named plane with a free face, and under uniaxial stress a bar along the named direction with free sides, both by linear elasticity. Slopes are for the printed orientation under each equivalent plane or direction. The series takes at each sign the one that lowers the energy most, as if the defect could turn. Each charge is oriented and turned by itself, so the difference of two charges' printed slopes needn't be a level's. The values hold only for the printed form and its copies under the host's symmetry. Any form on an unlike site or along an unlike bond wasn't strained, though it can lie close in energy and have slopes of the other sign.", "notes": ["At the charge -2: In the search this pair lay above its separated parts at every Fermi level, so it isn't bound, and would last only while they can't move.", "By the search it can also take the charge -3, +2, +3 and +5, at which it wasn't strained.", "All the methods share a supercell and k-point that needn't have the host's symmetry. Where an unpaired electron has nearly equal orbitals to choose from, that can pick one or turn the dipole."], "host_crystal": {"space_group": "R-3c", "a_b_c_Å": {"HSE06": [4.753, 4.753, 12.98], "DD-r²SCAN": [4.719, 4.719, 12.89], "r²SCAN": [4.759, 4.759, 12.996]}, "volume_per_atom_Å3": {"HSE06": 8.46, "DD-r²SCAN": 8.29, "r²SCAN": 8.5}, "bulk_modulus_GPa": {"HSE06": 258, "DD-r²SCAN": 277, "r²SCAN": 255}, "elastic_constants_in_HSE06_GPa": {"C11": 500, "C12": 166, "C13": 121, "C14": 21, "C24": -21, "C33": 503, "C44": 150, "C56": 21, "C66": 167}, "band_gap_eV": {"HSE06": 8.17, "DD-r²SCAN": 10.51, "r²SCAN": 7.15}, "gap_under_pressure_meV_per_GPa": {"HSE06": 51.3, "DD-r²SCAN": 50.2, "r²SCAN": 49.6, "G₀W₀": 56.8}, "dipole_to_add_per_unit_charge_for_the_conduction_band_in_HSE06_eV": [17.6, 17.6, 5.3, 0.0, 0.0, 0.0]}, "states": [{"charge": 1, "net_spin_μB": 0, "structure_in_HSE06": {"point_group_within_0.1_Å": "1", "in_words": "One Ca has 4 O at 2.10 to 2.30 Å, 1 C at 2.46 Å, 1 O at 2.53 Å and 3 Al at 2.86 to 2.98 Å, and lies 0.49 Å from a site of Al, which in the perfect crystal has 6 neighbours at a mean 1.91 Å. One C lies between the sites, with 2 O at 1.49 to 1.53 Å and 2 Al at 1.92 to 1.93 Å. One Al has 3 O at 1.72 to 1.75 Å and 1 C at 1.93 Å, and lies 0.67 Å from a site of Al, which in the perfect crystal has 6 neighbours at a mean 1.91 Å. A site of O, which in the perfect crystal has 4 neighbours at a mean 1.91 Å, is empty, with 1 Ca at 1.41 Å, 1 Al at 2.13 Å and 2 Al at 2.33 to 2.46 Å from its middle. The host's other largest moves are Al by 0.54 Å.", "nearest_atoms_Å": ["Al -0.21 -0.92 1.36", "C -0.18 -0.92 -0.57", "Ca -0.10 1.51 -0.15", "O 0.45 -2.26 -0.60", "O -1.70 -1.00 -0.68", "O -1.03 0.54 1.71", "O -1.17 -2.36 1.61", "O 1.51 -1.05 1.62", "Al -0.19 -0.89 -2.49", "O -2.10 1.92 -0.69", "Al 2.37 0.43 -1.63", "O 0.81 3.36 -0.65", "O 1.30 1.80 1.61", "O -0.99 3.11 1.60", "Al 2.11 3.19 0.73", "Al -0.25 1.86 2.81"]}, "Bader_charges_and_volumes_in_HSE06": "Ca +1.54 e and 10.4 Å³; C -0.53 e and 10.4 Å³; Al +2.53 e and 3.4 Å³; the perfect host's Al +2.59 e and 3.1 Å³; the perfect host's O -1.72 e and 12.0 Å³", "elastic_dipole_eV": {"HSE06": [25.6, 20.5, 41.7, -0.4, -1.0, 0.1], "DD-r²SCAN": [27.1, 22.1, 43.3, -0.4, -0.9, 0.0], "r²SCAN": [25.5, 20.6, 41.6, -0.4, -0.8, 0.0]}, "relaxation_volume_Å3": {"HSE06": 18.5, "DD-r²SCAN": 18.1, "r²SCAN": 18.6}, "relaxation_volume_with_the_Fermi_level_at_the_conduction_band_Å3": {"HSE06": 26.7, "DD-r²SCAN": 26.1, "r²SCAN": 26.6}, "slopes_of_the_formation_energy": {"meV_per_%_of_biaxial_strain": {"(0 0 1)": {"HSE06": -260, "DD-r²SCAN": -283, "r²SCAN": -265}}, "meV_per_%_of_strain_under_uniaxial_stress": {"[1 0 0]": {"HSE06": -125, "DD-r²SCAN": -133, "r²SCAN": -126}, "[0 1 0]": {"HSE06": -71, "DD-r²SCAN": -82, "r²SCAN": -76}, "[1 1 0]": {"HSE06": -77, "DD-r²SCAN": -85, "r²SCAN": -78}}}}, {"charge": -1, "net_spin_μB": 2, "structure_in_HSE06": {"point_group_within_0.04_Å": "1", "in_words": "One Ca has 3 O at 2.07 to 2.08 Å, 2 O at 2.27 to 2.33 Å, 1 C at 2.33 Å and 4 Al at 2.86 to 2.93 Å, and lies 0.28 Å from a site of Al, which in the perfect crystal has 6 neighbours at a mean 1.91 Å. One C has 3 Al at 1.91 to 2.08 Å and 1 Ca at 2.33 Å, and lies 0.22 Å from a site of O, which in the perfect crystal has 4 neighbours at a mean 1.91 Å. The host's other largest moves are O by 0.37 Å, O by 0.32 Å and O by 0.31 Å. The largest moments, in μB, are 1.22 on C, 0.11 on Ca, 0.11 on Al and 0.11 on Al.", "nearest_atoms_Å": ["C -0.37 -0.72 0.84", "Ca 0.37 0.72 -0.84", "Al 0.44 -2.12 -0.16", "Al -2.11 -0.58 1.68", "O 1.43 2.39 -1.45", "O -1.61 0.87 -1.44", "O 1.24 -1.04 -1.51", "Al 0.31 0.81 2.08", "O 1.86 0.80 0.87", "O -0.46 2.07 0.86", "Al 2.72 2.15 -0.06", "Al -2.05 2.11 -0.06"]}, "Bader_charges_and_volumes_in_HSE06": "Ca +1.51 e and 9.6 Å³; C -1.61 e and 14.4 Å³", "elastic_dipole_eV": {"HSE06": [33.7, 33.6, 19.7, 3.7, -3.5, -3.6], "DD-r²SCAN": [35.8, 35.9, 20.8, 4.1, -3.8, -3.7], "r²SCAN": [33.4, 33.4, 19.0, 3.7, -3.5, -3.6]}, "relaxation_volume_Å3": {"HSE06": 17.8, "DD-r²SCAN": 17.7, "r²SCAN": 17.7}, "relaxation_volume_with_the_Fermi_level_at_the_conduction_band_Å3": {"HSE06": 9.6, "DD-r²SCAN": 9.6, "r²SCAN": 9.8}, "slopes_of_the_formation_energy": {"meV_per_%_of_biaxial_strain": {"(0 0 1)": {"HSE06": -577, "DD-r²SCAN": -618, "r²SCAN": -578}}, "meV_per_%_of_strain_under_uniaxial_stress": {"[1 0 0]": {"HSE06": -196, "DD-r²SCAN": -210, "r²SCAN": -197}, "[0 1 0]": {"HSE06": -240, "DD-r²SCAN": -257, "r²SCAN": -242}, "[1 1 0]": {"HSE06": -171, "DD-r²SCAN": -187, "r²SCAN": -172}}}}, {"charge": -2, "net_spin_μB": 1, "structure_in_HSE06": {"point_group_within_0.04_Å": "1", "in_words": "One Ca has 3 O at 2.08 to 2.11 Å, 1 C at 2.24 Å, 2 O at 2.27 to 2.30 Å and 4 Al at 2.78 to 2.88 Å, and lies 0.18 Å from a site of Al, which in the perfect crystal has 6 neighbours at a mean 1.91 Å. One C has 3 Al at 1.86 to 1.93 Å and 1 Ca at 2.24 Å, and lies 0.19 Å from a site of O, which in the perfect crystal has 4 neighbours at a mean 1.91 Å. The host's other largest moves are O by 0.35 Å and O by 0.31 Å. The largest moments, in μB, are 0.60 on C.", "nearest_atoms_Å": ["C -0.37 -0.68 0.82", "Ca 0.37 0.68 -0.81", "Al -2.10 -0.66 1.51", "Al 0.37 -2.09 -0.17", "Al 0.29 0.73 1.96", "O 1.22 -1.06 -1.59", "O 1.43 2.34 -1.53", "O -1.60 0.85 -1.53", "O 1.95 0.84 0.80", "O -0.48 2.09 0.78", "Al 2.74 2.13 -0.15", "Al -2.05 2.08 -0.14"]}, "Bader_charges_and_volumes_in_HSE06": "Ca +1.49 e and 9.6 Å³; C -2.24 e and 15.4 Å³", "elastic_dipole_eV": {"HSE06": [42.3, 41.8, 16.8, 2.8, -1.7, -1.2], "DD-r²SCAN": [44.7, 44.3, 17.9, 3.1, -1.9, -1.3], "r²SCAN": [41.9, 41.4, 15.9, 2.9, -1.7, -1.3]}, "relaxation_volume_Å3": {"HSE06": 20.5, "DD-r²SCAN": 20.3, "r²SCAN": 20.4}, "relaxation_volume_with_the_Fermi_level_at_the_conduction_band_Å3": {"HSE06": 4.1, "DD-r²SCAN": 4.2, "r²SCAN": 4.5}, "slopes_of_the_formation_energy": {"meV_per_%_of_biaxial_strain": {"(0 0 1)": {"HSE06": -760, "DD-r²SCAN": -804, "r²SCAN": -758}}, "meV_per_%_of_strain_under_uniaxial_stress": {"[1 0 0]": {"HSE06": -264, "DD-r²SCAN": -280, "r²SCAN": -265}, "[0 1 0]": {"HSE06": -279, "DD-r²SCAN": -297, "r²SCAN": -280}, "[1 1 0]": {"HSE06": -256, "DD-r²SCAN": -274, "r²SCAN": -257}}}}], "levels": [{"transition": "(+1/-1)", "notes": ["These charges' lowest forms are different centres, on unlike sites, along unlike axes or with their parts exchanged. So this level and its shifts hold only if the defect can move from one to the other."], "above_the_valence_band_eV": {"HSE06": 3.91, "DD-r²SCAN": 4.81, "r²SCAN": 2.96}, "growth_of_its_distance_from_the_valence_band_meV_per_GPa": {"HSE06": -2, "DD-r²SCAN": -1, "r²SCAN": -3}, "growth_of_its_distance_from_the_conduction_band_meV_per_GPa": {"HSE06": 53, "DD-r²SCAN": 51, "r²SCAN": 52}}, {"transition": "(-1/-2)", "above_the_valence_band_eV": {"HSE06": 4.71, "DD-r²SCAN": 5.97, "r²SCAN": 3.95}, "growth_of_its_distance_from_the_valence_band_meV_per_GPa": {"HSE06": 17, "DD-r²SCAN": 16, "r²SCAN": 17}, "growth_of_its_distance_from_the_conduction_band_meV_per_GPa": {"HSE06": 34, "DD-r²SCAN": 34, "r²SCAN": 33}}], "agreement_of_the_methods": "Each of the defect's volumes and slopes has 3 methods. Of the 21 that aren't close to zero, they agree on every sign, and their range is a median 6% of the largest size. They agree on the order of the charges' volumes. With r²SCAN in a supercell of 380 sites with its own shape and k-point, the relaxation volume of the charge +1 is 18.8 Å³ against 18.6, which differs by 2% of the host's volume per atom. Its dipole's components change by up to 0.3 eV and its principal values by 0.3, of at most 41.7. With r²SCAN in a supercell of 380 sites with its own shape and k-point, the relaxation volume of the charge -1 is 17.8 Å³ against 17.7, which differs by 1% of the host's volume per atom. Its dipole's components change by up to 0.1 eV and its principal values by 0.2, of at most 38.3. With r²SCAN in a supercell of 380 sites with its own shape and k-point, the relaxation volume of the charge -2 is 20.4 Å³ against 20.4, which differs by 0% of the host's volume per atom. Its dipole's components change by up to 0.1 eV and its principal values by 0.1, of at most 43.3.", "series_in_HSE06": {"hydrostatic_pressure": {"volume_change_%": [-1.5, 0.0, 1.5], "pressure_GPa": [3.99, 0.0, -3.74], "band_gap_eV": [8.369, 8.17, 7.973], "charge_+1": {"change_in_formation_energy_meV": [444, 0, -444], "the_same_at_the_conduction_band_meV": [643, 0, -641], "mean_distance_from_Ca_to_its_4_nearest_O_Å": [2.19, 2.2, 2.211], "mean_distance_from_C_to_its_2_nearest_O_Å": [1.502, 1.506, 1.511]}, "charge_-1": {"change_in_formation_energy_meV": [434, 0, -427], "mean_distance_from_Ca_to_its_4_nearest_O_Å": [2.113, 2.124, 2.135], "mean_distance_from_C_to_its_3_nearest_Al_Å": [1.965, 1.976, 1.988]}, "charge_-2": {"change_in_formation_energy_meV": [500, 0, -493], "mean_distance_from_Ca_to_its_5_nearest_O_Å": [2.16, 2.171, 2.182], "mean_distance_from_C_to_its_3_nearest_Al_Å": [1.882, 1.89, 1.899]}, "(+1/-1)_between_different_centres_above_the_valence_band_eV": [3.905, 3.911, 3.919], "(-1/-2)_above_the_valence_band_eV": [4.775, 4.709, 4.643]}, "biaxial_strain_on_(0 0 1)": {"strain_%": [-2.0, -1.0, 0.0, 1.0, 2.0], "stress_GPa": [-13.01, -6.29, 0.0, 5.88, 11.37], "volume_change_per_unit_strain": 1.52, "band_gap_eV": [8.594, 8.408, 8.17, 7.843, 7.519], "rise_of_the_valence_top_beyond_its_mean_slope_meV": [222, 88, 0, -2, -6], "charge_+1": {"change_in_formation_energy_meV": [725, 344, 0, -266, -541], "the_same_at_the_conduction_band_meV": [1149, 582, 0, -592, -1192], "mean_distance_from_Ca_to_its_4_nearest_O_Å": [2.171, 2.186, 2.2, 2.215, 2.229], "mean_distance_from_C_to_its_2_nearest_O_Å": [1.49, 1.498, 1.506, 1.514, 1.522]}, "charge_-1": {"change_in_formation_energy_meV": [936, 491, 0, -575, -1144], "mean_distance_from_Ca_to_its_4_nearest_O_Å": [2.095, 2.109, 2.124, 2.139, 2.154], "mean_distance_from_C_to_its_3_nearest_Al_Å": [1.953, 1.965, 1.976, 1.988, 2.0]}, "charge_-2": {"change_in_formation_energy_meV": [1080, 587, 0, -756, -1498], "mean_distance_from_Ca_to_its_5_nearest_O_Å": [2.142, 2.156, 2.171, 2.187, 2.202], "mean_distance_from_C_to_its_3_nearest_Al_Å": [1.873, 1.881, 1.89, 1.9, 1.909]}, "(+1/-1)_between_different_centres_above_the_valence_band_eV": [4.016, 3.984, 3.911, 3.756, 3.609], "(-1/-2)_above_the_valence_band_eV": [4.854, 4.805, 4.709, 4.528, 4.355]}, "uniaxial_stress_along_[1 0 0]_unless_another_is_named": {"strain_%": [-1.0, 0.0, 1.0], "stress_GPa": [-4.3, 0.0, 4.23], "volume_change_per_unit_strain": 0.53, "band_gap_eV": [8.242, 8.17, 8.053], "rise_of_the_valence_top_beyond_its_mean_slope_meV": [40, 0, 0], "charge_+1": {"direction": ["[0 1 0]", null, "[1 0 0]"], "change_in_formation_energy_meV": [110, 0, -131], "the_same_at_the_conduction_band_meV": [182, 0, -248], "mean_distance_from_Ca_to_its_4_nearest_O_Å": [2.197, 2.2, 2.207], "mean_distance_from_C_to_its_2_nearest_O_Å": [1.502, 1.506, 1.51]}, "charge_-1": {"direction": ["[1 1 0]", null, "[0 1 0]"], "change_in_formation_energy_meV": [129, 0, -242], "mean_distance_from_Ca_to_its_4_nearest_O_Å": [2.121, 2.124, 2.129], "mean_distance_from_C_to_its_3_nearest_Al_Å": [1.972, 1.976, 1.982]}, "charge_-2": {"direction": ["[1 1 0]", null, "[0 1 0]"], "change_in_formation_energy_meV": [172, 0, -281], "mean_distance_from_Ca_to_its_5_nearest_O_Å": [2.167, 2.171, 2.179], "mean_distance_from_C_to_its_3_nearest_Al_Å": [1.888, 1.89, 1.895]}, "(+1/-1)_between_different_centres_above_the_valence_band_eV": [3.92, 3.911, 3.855], "(-1/-2)_above_the_valence_band_eV": [4.753, 4.709, 4.67]}}, "run_times": ["HSE06 relaxation and search for lower states of the perfect supercell, in the DFT code (190 atoms): 35 s on one H200.", "HSE06 relaxation and search for lower states, in the DFT code, 3 runs (190 atoms): 28 to 36 s each on one H100.", "HSE06 relaxations and searches for lower states under strain of the perfect supercell, in the DFT code (190 atoms): 43 s on one H100.", "HSE06 relaxations and searches for lower states under strain of the perfect supercell, in the DFT code, 4 runs (190 atoms): 38 to 74 s each on one H200.", "HSE06 relaxations and searches for lower states under strain, in the DFT code, 3 runs (190 atoms): 156 to 170 s each on one H100.", "DD-r²SCAN relaxation and search for lower states of the perfect supercell, in the DFT code (190 atoms): 36 s on one H200.", "DD-r²SCAN relaxation and search for lower states, in the DFT code, 3 runs (190 atoms): 36 to 53 s each on one H100.", "r²SCAN relaxation and search for lower states of the perfect supercell, in the DFT code (190 atoms): 118 s on 8 vCPUs (AMD EPYC).", "r²SCAN relaxation and search for lower states, in the DFT code, 3 runs (190 atoms): 147 to 268 s each on 8 vCPUs (AMD EPYC 9755).", "r²SCAN relaxation and search for lower states of the perfect supercell, in the DFT code (380 atoms): 206 s on 16 vCPUs (AMD EPYC).", "r²SCAN relaxation and search for lower states, in the DFT code, 3 runs (380 atoms): 484 to 757 s each on 16 vCPUs (AMD EPYC 9755, Intel Xeon 6975P-C, Intel Xeon Platinum 8488C)."]}